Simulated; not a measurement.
{"series": "Competing phases: a (001) superlattice of rutile TiO₂ and another oxide, with 3 and 1 planes of cations in turn, stress-free", "what_changes": "that oxide", "about": "These values are gathered from the members' own records, and the series may have further members that aren't given here. A pair of members is compared in the methods that have both. The methods disagree on it if two put it in opposite orders, each by more than any stated margin, and it's otherwise too close to tell if one is within that margin. Signs are counted likewise. A percentage is null where the mean size is within the margin. Agreement between methods doesn't show that they're right.", "quantities": [{"quantity": "its energy over the compounds into which it could split, in meV per formula unit", "methods_and_checks": ["DFT in VASP at 0 K, in small ordered cells, from structures that the learned potential PET-MAD proposed. Each functional has its own relaxations, but for HSE06, which is on the r²SCAN+rVV10 structures. For such cells it has no check against measurements."], "members": [{"member": "GeO₂", "r²SCAN+rVV10": 62.7, "PBEsol": 57.9, "LDA": 63.9, "HSE06": 64.1}, {"member": "SnO₂", "r²SCAN+rVV10": 71.2, "PBEsol": 73.5, "LDA": 81.8, "HSE06": 68.9}], "agreement": {"margin": 1.5, "all methods": {"on_each_member's_sign": {"agree": 2, "disagree": 0}, "on_each_pair's_order": {"agree": 1, "disagree": 0}}, "PBEsol against r²SCAN+rVV10": {"on_each_member's_sign": {"agree": 2, "disagree": 0}, "on_each_pair's_order": {"agree": 1, "disagree": 0}, "mean_difference": -1.25, "mean_absolute_difference_as_percent_of_the_mean_size": 5.3, "mean_absolute_difference_in_changes_between_members_as_percent_of_their_mean_size": 83.5}, "LDA against r²SCAN+rVV10": {"on_each_member's_sign": {"agree": 2, "disagree": 0}, "on_each_pair's_order": {"agree": 1, "disagree": 0}, "mean_difference": 5.9, "mean_absolute_difference_as_percent_of_the_mean_size": 8.8, "mean_absolute_difference_in_changes_between_members_as_percent_of_their_mean_size": 110.6}, "HSE06 against r²SCAN+rVV10": {"on_each_member's_sign": {"agree": 2, "disagree": 0}, "on_each_pair's_order": {"agree": 1, "disagree": 0}, "mean_difference": -0.45, "mean_absolute_difference_as_percent_of_the_mean_size": 2.8, "mean_absolute_difference_in_changes_between_members_as_percent_of_their_mean_size": 43.5}}}]}